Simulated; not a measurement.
{"title": "Ordered monolayers of R–SH (R = undecyl) on bare Co(0001)", "method": "Plane-wave PAW DFT in VASP 6.6.1, at 0 K with no vibrations. rev-vdW-DF2 relaxed the structures, and r²SCAN+rVV10, optB88-vdW and BEEF-vdW are single points on those. The three vdW-DFs use VASP's recommended PAW datasets at 500 eV, and r²SCAN+rVV10 harder ones at 600 eV. The single points have real-space projectors, a dipole correction and on a metal a finer mesh of k-points than the relaxations. Smearing is Gaussian, of 0.15 eV on a metal and otherwise 0.03, and energies are extrapolated to none. At each density, rigid molecules with extended chains were packed from random starts, the learned potential PET-MAD-S with D3 relaxed and varied the best of those, and DFT relaxed the lowest few. The free molecule is the lowest of up to four conformers, with its chain extended. The face is a ferromagnet, with collinear spins.", "known_errors": "This kind of calculation missed our marks against measured monolayers, each of which was compared at its measured density, or else at the one with the lowest energy per molecule. For 33 layers the change of work function was off by 0.5 to 0.6 eV (69 to 87%, by the functional), mostly too negative, which is about as poor as guessing one value. Only 8 of those were measured from a clean face, and there rev-vdW-DF2 was off by 0.4 eV (56%). The tilts of 22 were off by 23° (109%), mostly too large. The thicknesses of 13 were off by 18%, and the densities of 18 by 19%, both mostly too small. The energies are unchecked. A second, harder search of 55 random layers found a packing over 0.1 eV lower for 3 of them, by up to 0.3 eV (16%). It moved their changes of work function, which depend strongly on the packing, by about 0.14 eV (12%) on average, and by up to 1.6 eV. Finer k-points moved 16 layers' energies by at most 0.02 eV (0.3% on average). The layer is a perfect crystal with at most three molecules in its cell, on a flat face. So small a cell can space the heads unevenly, which overstates a layer's crowding. A real layer has disordered chains, domains and pinholes, and may rebuild the face, as thiolates do on Cu, Ag and Au by binding adatoms. The search started from the stated form of the head, with acidic protons free to move, so another form may be lower. No barrier to forming the layer, or to its falling apart, was calculated. The energies leave out the entropy that a gas loses on binding, and any solvent, so they don't by themselves say which density forms. ", "face": {"name": "bare Co(0001)", "made": "The slab was cut from the bulk crystal, with 4 atomic layers. The lowest 2 are held at the bulk's places. It keeps the lattice constants of r²SCAN+rVV10, and was relaxed again in each layer's own cell."}, "molecule": {"formula": "C₁₁H₂₄S", "smiles": "SCCCCCCCCCCC", "R": "undecyl"}, "equation": "R–SH → RS* + ½ H₂", "notation": "* marks what is on the face, and a negative energy is downhill from the clean face and the gas. A tilt is from the face's normal, and the thickness runs from the clean face's highest atom to each molecule's highest, both other than H, and is averaged over the cell's molecules. The change of work function is that of the vacuum level over the face, against that under the slab. The change of moment is the whole cell's spin less the clean slab's, and is uncertain by about 0.2 μB, a third of a thiolate's.", "layers": [{"molecules_per_nm²": 5.44, "area_per_molecule_Å²": 18.4, "molecules_in_the_cell": 2, "k_points": "5×10, and 4×7 in r²SCAN+rVV10", "energy_of_the_equation_per_molecule_eV": {"rev-vdW-DF2": -2.59, "r²SCAN+rVV10": -2.62, "optB88-vdW": -2.91, "BEEF-vdW": -1.86}, "energy_per_area_in_rev-vdW-DF2_eV_per_nm²": -14.1, "change_of_work_function_eV": {"rev-vdW-DF2": -1.73, "r²SCAN+rVV10": -1.75, "optB88-vdW": -1.68, "BEEF-vdW": -1.53}, "change_of_moment_per_molecule_μB": {"rev-vdW-DF2": -0.5, "r²SCAN+rVV10": 0.0, "optB88-vdW": -0.5, "BEEF-vdW": -0.4}, "work_function_of_the_clean_slab_eV": {"rev-vdW-DF2": 5.23, "r²SCAN+rVV10": 5.12, "optB88-vdW": 5.24, "BEEF-vdW": 5.14}, "tilt_of_each_tail_degrees": [23, 24], "thickness_Å": 14.7, "gauche_bonds_within_the_cell's_tails": 0, "each_molecule's_bonds_to_the_face_Å": ["S–Co 2.19, S–Co 2.23, S–Co 2.54", "S–Co 2.21, S–Co 2.26, S–Co 2.51"], "packings_relaxed_with_the_potential": 80, "DFT's_other_packings_above_it_eV_per_molecule": [0.0, 0.11]}, {"molecules_per_nm²": 4.76, "area_per_molecule_Å²": 21.0, "molecules_in_the_cell": 1, "k_points": "10×10, and 7×7 in r²SCAN+rVV10", "energy_of_the_equation_per_molecule_eV": {"rev-vdW-DF2": -2.57, "r²SCAN+rVV10": -2.56, "optB88-vdW": -2.87, "BEEF-vdW": -1.85}, "energy_per_area_in_rev-vdW-DF2_eV_per_nm²": -12.2, "change_of_work_function_eV": {"rev-vdW-DF2": -1.83, "r²SCAN+rVV10": -1.89, "optB88-vdW": -1.78, "BEEF-vdW": -1.64}, "change_of_moment_per_molecule_μB": {"rev-vdW-DF2": -0.7, "r²SCAN+rVV10": 0.0, "optB88-vdW": -0.7, "BEEF-vdW": -0.5}, "work_function_of_the_clean_slab_eV": {"rev-vdW-DF2": 5.22, "r²SCAN+rVV10": 5.09, "optB88-vdW": 5.24, "BEEF-vdW": 5.13}, "tilt_of_each_tail_degrees": [36], "thickness_Å": 13.5, "gauche_bonds_within_the_cell's_tails": 0, "each_molecule's_bonds_to_the_face_Å": ["S–Co 2.19, S–Co 2.20, S–Co 2.39"], "packings_relaxed_with_the_potential": 57, "DFT's_other_packings_above_it_eV_per_molecule": [0.01, 0.02]}, {"molecules_per_nm²": 3.81, "area_per_molecule_Å²": 26.3, "molecules_in_the_cell": 1, "k_points": "7×10, and 5×7 in r²SCAN+rVV10", "energy_of_the_equation_per_molecule_eV": {"rev-vdW-DF2": -2.56, "r²SCAN+rVV10": -2.56, "optB88-vdW": -2.84, "BEEF-vdW": -1.89}, "energy_per_area_in_rev-vdW-DF2_eV_per_nm²": -9.8, "change_of_work_function_eV": {"rev-vdW-DF2": -1.75, "r²SCAN+rVV10": -1.85, "optB88-vdW": -1.71, "BEEF-vdW": -1.57}, "change_of_moment_per_molecule_μB": {"rev-vdW-DF2": -0.6, "r²SCAN+rVV10": 0.1, "optB88-vdW": -0.5, "BEEF-vdW": -0.5}, "work_function_of_the_clean_slab_eV": {"rev-vdW-DF2": 5.22, "r²SCAN+rVV10": 5.12, "optB88-vdW": 5.23, "BEEF-vdW": 5.14}, "tilt_of_each_tail_degrees": [49], "thickness_Å": 11.6, "gauche_bonds_within_the_cell's_tails": 0, "each_molecule's_bonds_to_the_face_Å": ["S–Co 2.21, S–Co 2.23, S–Co 2.26"], "packings_relaxed_with_the_potential": 58, "DFT's_other_packings_above_it_eV_per_molecule": [0.0, 0.01]}], "between_the_densities": {"molecules_per_nm²_with_the_lowest_energy_per_molecule": {"rev-vdW-DF2": 5.44, "r²SCAN+rVV10": 5.44, "optB88-vdW": 5.44, "BEEF-vdW": 3.81}, "one_density_is_within_0.05_eV_of_the_lowest_in_every_method": true, "energy_of_each_added_molecule_eV": {"from 3.81 to 4.76 per nm²": {"rev-vdW-DF2": -2.6, "r²SCAN+rVV10": -2.6, "optB88-vdW": -3.0, "BEEF-vdW": -1.7}, "from 4.76 to 5.44 per nm²": {"rev-vdW-DF2": -2.7, "r²SCAN+rVV10": -3.0, "optB88-vdW": -3.2, "BEEF-vdW": -1.9}}, "note": "An added molecule's energy is a small difference between two layers, which magnifies their errors several times."}, "structure_of_one_layer": {"molecules_per_nm²": 4.76, "cell_Å": [[2.463, 4.267, 0.0], [-4.927, 0.0, 0.0], [0.0, 0.0, 42.0]], "atoms_Å": ["Co -2.46 1.42 1.00 held", "Co -1.23 0.71 3.00 held", "Co -2.46 1.43 5.03", "Co -1.23 0.69 6.97", "Co 0.00 1.42 1.00 held", "Co -3.69 0.71 3.00 held", "Co -0.01 1.43 5.03", "Co -3.69 0.71 6.93", "Co -1.23 3.56 1.00 held", "Co 0.00 2.84 3.00 held", "Co -1.23 3.55 5.04", "Co 0.02 2.84 7.00", "Co 1.23 3.56 1.00 held", "Co -2.46 2.84 3.00 held", "Co 1.23 3.56 5.02", "Co -2.48 2.86 7.01", "S -1.24 2.30 8.73", "C -1.08 3.42 10.21", "C -2.42 3.66 10.88", "C -2.27 4.40 12.21", "C -3.60 4.72 12.89", "C -3.44 5.38 14.26", "C -4.77 5.71 14.94", "C -4.60 6.34 16.32", "C -5.93 6.65 17.01", "C -5.77 7.26 18.40", "C -7.11 7.57 19.08", "C -6.96 8.15 20.48", "H -0.38 2.91 10.88", "H -0.61 4.36 9.86", "H -3.07 4.24 10.19", "H -2.93 2.69 11.05", "H -1.70 5.34 12.06", "H -1.65 3.79 12.90", "H -4.18 3.78 13.01", "H -4.20 5.36 12.23", "H -2.84 4.72 14.91", "H -2.85 6.31 14.15", "H -5.36 4.78 15.03", "H -5.36 6.38 14.29", "H -4.01 5.67 16.96", "H -4.01 7.27 16.23", "H -6.52 7.34 16.37", "H -6.53 5.72 17.08", "H -5.18 8.20 18.33", "H -5.19 6.58 19.04", "H -7.69 8.27 18.44", "H -7.71 6.64 19.12", "H -7.94 8.37 20.93", "H -6.43 7.45 21.14", "H -6.38 9.09 20.46"]}, "run_times": ["rev-vdW-DF2 relaxation of a molecule in VASP, with the learned potential PET-MAD-S choosing the steps, 2 runs (36 atoms): 299 to 651 s each on 32 vCPUs (AMD EPYC).", "single points of a molecule in VASP, in rev-vdW-DF2, optB88-vdW, BEEF-vdW (36 atoms): 422 s on 32 vCPUs (AMD EPYC).", "single points of a molecule in VASP, in r²SCAN+rVV10 (36 atoms): 440 s on 32 vCPUs (AMD EPYC).", "rev-vdW-DF2 relaxation of a molecule in VASP, with the learned potential PET-MAD-S choosing the steps (2 atoms): 160 s on 8 vCPUs (AMD EPYC).", "single points of a molecule in VASP, in rev-vdW-DF2, optB88-vdW, BEEF-vdW (2 atoms): 206 s on 8 vCPUs (AMD EPYC).", "single points of a molecule in VASP, in r²SCAN+rVV10 (2 atoms): 183 s on 8 vCPUs (AMD EPYC).", "search over packings with the learned potential PET-MAD-S and D3 (98 atoms): 437 s on 32 vCPUs (Intel Xeon).", "rev-vdW-DF2 relaxation in VASP, with the learned potential PET-MAD-S choosing the steps, 9 runs (51 to 98 atoms): 4,442 to 16,233 s each on 32 vCPUs (AMD EPYC, Intel Xeon).", "rev-vdW-DF2 relaxation in VASP, with the learned potential PET-MAD-S choosing the steps, 7 runs (16 to 28 atoms): 1,458 to 7,945 s each on 16 vCPUs (AMD EPYC).", "single points in VASP, in rev-vdW-DF2, optB88-vdW, BEEF-vdW, with spin, 8 runs (16 to 98 atoms): 2,452 to 9,726 s each on 32 vCPUs (AMD EPYC).", "single points in VASP, in r²SCAN+rVV10, with spin, 6 runs (16 to 98 atoms): 5,412 to 18,965 s each on 32 vCPUs (AMD EPYC, Intel Xeon).", "search over packings with the learned potential PET-MAD-S and D3, 2 runs (51 to 55 atoms): 168 to 345 s each on 16 vCPUs (AMD EPYC)."]}